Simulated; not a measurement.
{"series": "The slip by [0 0 1] on (1 1 0) in B2 NiAl, by biaxial strain", "what_changes": "the biaxial strain", "about": "These values are gathered from the members' own records, and the series may have further members that aren't given here. A pair of members is compared in the methods that have both. The methods disagree on it if two put it in opposite orders, each by more than any stated margin, and it's otherwise too close to tell if one is within that margin. Signs are counted likewise. A percentage is null where the mean size is within the margin. Agreement between methods doesn't show that they're right.", "quantities": [{"quantity": "the highest energy on the straight path, in mJ/m²", "methods_and_checks": [{"for": ["−2% of biaxial strain", "+2% of biaxial strain"], "about": "r²SCAN relaxed a member in the DFT code, with plane waves and PAW, and any other functional is a single point on that structure, scaled to its own volume but for HSE06 and TASK. The strain lies in the fault's plane, and the crystal is free along the normal. The energy of slip hasn't been checked against measurements. The effect of strain or of carriers hasn't been checked against measurements."}, {"for": ["none"], "about": "r²SCAN relaxed a member in the DFT code, with plane waves and PAW, and any other functional is a single point on that structure, scaled to its own volume but for HSE06 and TASK. The energy of slip hasn't been checked against measurements."}], "members": [{"member": "−2% of biaxial strain", "r2SCAN": 1412.0, "PBEsol": 1267.0, "RPBE": 1132.0, "LDA": 1286.0}, {"member": "none", "r2SCAN": 1449.0, "PBEsol": 1314.0, "RPBE": 1166.0, "LDA": 1338.0}, {"member": "+2% of biaxial strain", "r2SCAN": 1458.0, "PBEsol": 1333.0, "RPBE": 1175.0, "LDA": 1360.0}], "agreement": {"margin": 5.0, "all methods": {"on_each_member's_sign": {"agree": 3, "disagree": 0}, "on_each_pair's_order": {"agree": 3, "disagree": 0}}, "PBEsol against r2SCAN": {"on_each_member's_sign": {"agree": 3, "disagree": 0}, "on_each_pair's_order": {"agree": 3, "disagree": 0}, "mean_difference": -135.0, "mean_absolute_difference_as_percent_of_the_mean_size": 9.4, "mean_absolute_difference_in_changes_between_members_as_percent_of_their_mean_size": 43.5}, "RPBE against r2SCAN": {"on_each_member's_sign": {"agree": 3, "disagree": 0}, "on_each_pair's_order": {"agree": 3, "disagree": 0}, "mean_difference": -282.0, "mean_absolute_difference_as_percent_of_the_mean_size": 19.6, "mean_absolute_difference_in_changes_between_members_as_percent_of_their_mean_size": 6.5}, "LDA against r2SCAN": {"on_each_member's_sign": {"agree": 3, "disagree": 0}, "on_each_pair's_order": {"agree": 3, "disagree": 0}, "mean_difference": -112.0, "mean_absolute_difference_as_percent_of_the_mean_size": 7.8, "mean_absolute_difference_in_changes_between_members_as_percent_of_their_mean_size": 60.9}}}, {"quantity": "the highest energy on the path that relaxes sideways, in mJ/m²", "methods_and_checks": [{"for": ["−2% of biaxial strain", "+2% of biaxial strain"], "about": "r²SCAN relaxed a member in the DFT code, with plane waves and PAW, and any other functional is a single point on that structure, scaled to its own volume but for HSE06 and TASK. The strain lies in the fault's plane, and the crystal is free along the normal. The energy of slip hasn't been checked against measurements. The effect of strain or of carriers hasn't been checked against measurements."}, {"for": ["none"], "about": "r²SCAN relaxed a member in the DFT code, with plane waves and PAW, and any other functional is a single point on that structure, scaled to its own volume but for HSE06 and TASK. The energy of slip hasn't been checked against measurements."}], "members": [{"member": "−2% of biaxial strain", "r2SCAN": 816.0, "PBEsol": 757.0, "RPBE": 663.0, "LDA": 784.0}, {"member": "none", "r2SCAN": 804.0, "PBEsol": 749.0, "RPBE": 653.0, "LDA": 776.0}, {"member": "+2% of biaxial strain", "r2SCAN": 785.0, "PBEsol": 733.0, "RPBE": 636.0, "LDA": 760.0}], "agreement": {"margin": 5.0, "all methods": {"on_each_member's_sign": {"agree": 3, "disagree": 0}, "on_each_pair's_order": {"agree": 3, "disagree": 0}}, "PBEsol against r2SCAN": {"on_each_member's_sign": {"agree": 3, "disagree": 0}, "on_each_pair's_order": {"agree": 3, "disagree": 0}, "mean_difference": -55.3, "mean_absolute_difference_as_percent_of_the_mean_size": 6.9, "mean_absolute_difference_in_changes_between_members_as_percent_of_their_mean_size": 22.6}, "RPBE against r2SCAN": {"on_each_member's_sign": {"agree": 3, "disagree": 0}, "on_each_pair's_order": {"agree": 3, "disagree": 0}, "mean_difference": -151.0, "mean_absolute_difference_as_percent_of_the_mean_size": 18.8, "mean_absolute_difference_in_changes_between_members_as_percent_of_their_mean_size": 12.9}, "LDA against r2SCAN": {"on_each_member's_sign": {"agree": 3, "disagree": 0}, "on_each_pair's_order": {"agree": 3, "disagree": 0}, "mean_difference": -28.3, "mean_absolute_difference_as_percent_of_the_mean_size": 3.5, "mean_absolute_difference_in_changes_between_members_as_percent_of_their_mean_size": 22.6}}}]}